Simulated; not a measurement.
{"formula": "Sr15Ca", "space_group": "P4/mmm", "property": "Bader charges", "method": {"name": "r²SCAN, with Bader's analysis of the density", "program": "our DFT code", "known_error": "In our tests on over 100 crystals, our DFT code's and VASP's mean charges of an element differed by 0.01 e in the median, and by about 0.3 e at most, in perchlorates, where our DFT code's match a calculation with all the electrons."}, "notes": ["Sites are numbered by element in the order of the structure's list, and are given only where an element's atoms differ by 0.05 e or more.", "A Bader charge is not an oxidation state: in a salt it's usually smaller, and in an alloy it also counts how the atoms share the space.", "Our own script averages the atoms' charges, and gives any maximum of the density on a bond between two like atoms of a non-metal or metalloid to those atoms.", "Electrons between the atoms, as in an electride, count as an atom's unless the density has a maximum there."], "caution": "The crystal's structure or ground state is in some doubt; see the notes after the results.", "structure": {"cell": {"a": 6.084, "c": 24.287}, "sites": [["Sr", "1a", 0, 0, 0], ["Sr", "1b", 0, 0, 0.5], ["Sr", "1c", 0.5, 0.5, 0], ["Sr", "2g", 0, 0, 0.2541], ["Sr", "2h", 0.5, 0.5, 0.2538], ["Sr", "4i", 0, 0.5, 0.1271], ["Sr", "4i", 0, 0.5, 0.3804], ["Ca", "1d", 0.5, 0.5, 0.5]], "relaxed_in": "r²SCAN", "starting_structure": "a guess, made by putting other elements into another crystal's structure, and relaxing or resizing it with learned potentials"}, "values": {"mean_charges_e": {"Sr": 0.09, "Ca": -1.29}, "charges_of_unlike_sites_e": {"Sr1": 0.01, "Sr2": 0.3, "Sr3": 0.01, "Sr4": 0.07, "Sr5": -0.08, "Sr6": 0.01, "Sr7": 0.24}, "mean_basin_volumes_Å3": {"Sr": 54.7, "Ca": 79.2}}, "ground_state": {"method": "r²SCAN", "program": "our DFT code", "energy_above_hull_meV_per_atom": 6, "magnetic_order": "ferromagnetic"}, "notes_on_the_results": {"notes": ["The remaining notes are on the crystal's structure and ground state.", "DFT often gives a metal weak moments that the real one lacks, so this one's may not be real."]}, "run_times": {"this_property": ["Our DFT code, r²SCAN single point with Bader charges, 2 runs (16 atoms, 256 k-points, spin-polarised): 3.2 to 3.6 min each on 16 vCPUs (AMD EPYC)."]}}